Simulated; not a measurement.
{"series": "The wires of CoSi (B20) along [100]", "what_changes": "the diameter, and with it the cross-section's shape and any surplus element", "about": "These values are gathered from the members' own records, and the series may have further members that aren't given here. A pair of members is compared in the methods that have both. The methods disagree on it if two put it in opposite orders, each by more than any stated margin, and it's otherwise too close to tell if one is within that margin. Signs are counted likewise. A percentage is null where the mean size is within the margin. Agreement between methods doesn't show that they're right.", "quantities": [{"quantity": "the ballistic conductance per area along [100], in 1/(fΩ m²)", "methods_and_checks": ["Plane-wave DFT in VASP, for perfect, free-standing cuts through the crystal, relaxed in r²SCAN in their shortest repeat, and scaled to each other method's lattice. Sizes are nominal. The ballistic conductance counts the open channels at 300 K, and isn't a resistivity. It hasn't been checked against measurements."], "members": [{"member": "0.43 nm, of Co3Si3", "note": "An atom moved by 0.6 Å from the ideal cut, so this has partly rebuilt itself, and may no longer have the named faces or the crystal's packing. It has moments in r²SCAN, unlike the bulk in these runs. r²SCAN tends to overestimate a metal's moments, so they may be too large or spurious. The methods differ by over half on the largest moment, which is part of their spread.", "r²SCAN": 0.923, "PBEsol": 0.956, "RPBE": 1.16}, {"member": "0.65 nm, of Co7Si7", "note": "An atom moved by 0.8 Å from the ideal cut, so this has partly rebuilt itself, and may no longer have the named faces or the crystal's packing. It has moments in r²SCAN, unlike the bulk in these runs. r²SCAN tends to overestimate a metal's moments, so they may be too large or spurious. In r²SCAN the conductance changes by over half within 0.1 eV of the chemical potential, so a small error in the levels would move it much.", "r²SCAN": 0.358, "PBEsol": 0.52, "RPBE": 0.59}, {"member": "0.78 nm, of Co10Si10", "note": "It has moments in r²SCAN, unlike the bulk in these runs. r²SCAN tends to overestimate a metal's moments, so they may be too large or spurious. The methods differ by over half on the largest moment, which is part of their spread. In r²SCAN two starts ended in different states of the spins, and this is the lowest that we found. In r²SCAN and PBEsol the conductance changes by over half within 0.1 eV of the chemical potential, so a small error in the levels would move it much.", "r²SCAN": 0.165, "PBEsol": 0.227, "RPBE": 0.263}, {"member": "1.08 nm, of Co19Si19", "note": "It has moments in r²SCAN, unlike the bulk in these runs. r²SCAN tends to overestimate a metal's moments, so they may be too large or spurious. The methods differ by over half on the largest moment, which is part of their spread.", "r²SCAN": 0.109, "PBEsol": 0.281, "RPBE": 0.28}, {"member": "1.21 nm, of Co24Si24", "note": "It has moments in r²SCAN, unlike the bulk in these runs. r²SCAN tends to overestimate a metal's moments, so they may be too large or spurious. The methods differ by over half on the largest moment, which is part of their spread.", "r²SCAN": 0.11, "PBEsol": 0.259, "RPBE": 0.171}, {"member": "1.60 nm, of Co42Si42", "note": "It has moments in r²SCAN, unlike the bulk in these runs. r²SCAN tends to overestimate a metal's moments, so they may be too large or spurious. In PBEsol two starts ended in different states of the spins. In PBEsol the density hadn't fully settled after three restarts, which can move the work function by tenths of an eV.", "r²SCAN": 0.168, "PBEsol": 0.131, "RPBE": 0.122}, {"member": "1.88 nm, of Co58Si58", "note": "It has moments in r²SCAN, unlike the bulk in these runs. r²SCAN tends to overestimate a metal's moments, so they may be too large or spurious. The methods differ by over half on the largest moment, which is part of their spread. ", "r²SCAN": 0.138, "PBEsol": 0.162, "RPBE": 0.114}], "agreement": {"margin": 0.002, "all methods": {"on_each_member's_sign": {"agree": 7, "disagree": 0}, "on_each_pair's_order": {"agree": 12, "disagree": 8, "too_close_to_tell": 1}}, "PBEsol against r²SCAN": {"on_each_member's_sign": {"agree": 7, "disagree": 0}, "on_each_pair's_order": {"agree": 12, "disagree": 8, "too_close_to_tell": 1}, "mean_difference": 0.0807, "mean_absolute_difference_as_percent_of_the_mean_size": 32.4, "mean_absolute_difference_in_changes_between_members_as_percent_of_their_mean_size": 34.3}, "RPBE against r²SCAN": {"on_each_member's_sign": {"agree": 7, "disagree": 0}, "on_each_pair's_order": {"agree": 14, "disagree": 6, "too_close_to_tell": 1}, "mean_difference": 0.104, "mean_absolute_difference_as_percent_of_the_mean_size": 44.1, "mean_absolute_difference_in_changes_between_members_as_percent_of_their_mean_size": 49.6}}}, {"quantity": "the excess energy over the bulk and any surplus element, for the nominal surface, in J/m²", "methods_and_checks": ["Plane-wave DFT in VASP, for perfect, free-standing cuts through the crystal, relaxed in r²SCAN in their shortest repeat, and scaled to each other method's lattice. Sizes are nominal. The ballistic conductance counts the open channels at 300 K, and isn't a resistivity. It hasn't been checked against measurements."], "members": [{"member": "0.43 nm, of Co3Si3", "note": "An atom moved by 0.6 Å from the ideal cut, so this has partly rebuilt itself, and may no longer have the named faces or the crystal's packing. It has moments in r²SCAN, unlike the bulk in these runs. r²SCAN tends to overestimate a metal's moments, so they may be too large or spurious. The methods differ by over half on the largest moment, which is part of their spread.", "r²SCAN": 2.34, "PBEsol": 2.68, "RPBE": 2.01}, {"member": "0.65 nm, of Co7Si7", "note": "An atom moved by 0.8 Å from the ideal cut, so this has partly rebuilt itself, and may no longer have the named faces or the crystal's packing. It has moments in r²SCAN, unlike the bulk in these runs. r²SCAN tends to overestimate a metal's moments, so they may be too large or spurious. In r²SCAN the conductance changes by over half within 0.1 eV of the chemical potential, so a small error in the levels would move it much.", "r²SCAN": 2.33, "PBEsol": 2.65, "RPBE": 2.01}, {"member": "0.78 nm, of Co10Si10", "note": "It has moments in r²SCAN, unlike the bulk in these runs. r²SCAN tends to overestimate a metal's moments, so they may be too large or spurious. The methods differ by over half on the largest moment, which is part of their spread. In r²SCAN two starts ended in different states of the spins, and this is the lowest that we found. In r²SCAN and PBEsol the conductance changes by over half within 0.1 eV of the chemical potential, so a small error in the levels would move it much.", "r²SCAN": 2.34, "PBEsol": 2.59, "RPBE": 1.98}, {"member": "1.08 nm, of Co19Si19", "note": "It has moments in r²SCAN, unlike the bulk in these runs. r²SCAN tends to overestimate a metal's moments, so they may be too large or spurious. The methods differ by over half on the largest moment, which is part of their spread.", "r²SCAN": 2.3, "PBEsol": 2.57, "RPBE": 1.96}, {"member": "1.21 nm, of Co24Si24", "note": "It has moments in r²SCAN, unlike the bulk in these runs. r²SCAN tends to overestimate a metal's moments, so they may be too large or spurious. The methods differ by over half on the largest moment, which is part of their spread.", "r²SCAN": 2.28, "PBEsol": 2.55, "RPBE": 1.95}, {"member": "1.60 nm, of Co42Si42", "note": "It has moments in r²SCAN, unlike the bulk in these runs. r²SCAN tends to overestimate a metal's moments, so they may be too large or spurious. In PBEsol two starts ended in different states of the spins. In PBEsol the density hadn't fully settled after three restarts, which can move the work function by tenths of an eV.", "r²SCAN": 2.32, "PBEsol": 2.62, "RPBE": 2.01}, {"member": "1.88 nm, of Co58Si58", "note": "It has moments in r²SCAN, unlike the bulk in these runs. r²SCAN tends to overestimate a metal's moments, so they may be too large or spurious. The methods differ by over half on the largest moment, which is part of their spread. ", "r²SCAN": 2.17, "PBEsol": 2.43, "RPBE": 1.85}], "agreement": {"margin": 0.03, "all methods": {"on_each_member's_sign": {"agree": 7, "disagree": 0}, "on_each_pair's_order": {"agree": 10, "disagree": 0, "too_close_to_tell": 11}}, "PBEsol against r²SCAN": {"on_each_member's_sign": {"agree": 7, "disagree": 0}, "on_each_pair's_order": {"agree": 11, "disagree": 0, "too_close_to_tell": 10}, "mean_difference": 0.287, "mean_absolute_difference_as_percent_of_the_mean_size": 12.5, "mean_absolute_difference_in_changes_between_members_as_percent_of_their_mean_size": 63.6}, "RPBE against r²SCAN": {"on_each_member's_sign": {"agree": 7, "disagree": 0}, "on_each_pair's_order": {"agree": 10, "disagree": 0, "too_close_to_tell": 11}, "mean_difference": -0.33, "mean_absolute_difference_as_percent_of_the_mean_size": 14.4, "mean_absolute_difference_in_changes_between_members_as_percent_of_their_mean_size": 30.3}}}]}